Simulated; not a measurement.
{"reaction": "Pt(CH3)3Cp + GeH4 → PtH(CH3)2Cp + GeH3CH3", "what": "Exchange of ligands in the gas: CH3 on Pt changes places with H on the Ge of GeH4.", "abbreviations": {"Cp": "cyclopentadienyl, C5H5"}, "about": "One reaction of two uncharged molecules in the gas. The first is a precursor for atomic layer or chemical vapour deposition, a fragment of one or the product of its earlier exchanges, and the other a co-reactant, etchant, by-product or radical that it may meet. Such reactions run where doses overlap, and are only analogues of those on a surface. The reaction was listed by rule, so the same pair may react faster in another way, and its molecules may never have been made. Each is taken as a monomer, though some, such as BH3 and many of Al's, dimerise. Formulas show which atoms are joined, and no multiple bonds.", "method": {"program": "PySCF 2.15.1, in Gaussian basis sets with density fitting. Elements beyond Kr have scalar-relativistic core potentials, and lighter ones no relativity.", "search": "The learned potential OrbMol-v2 searched each molecule's shapes, conformers and spins. It sought the path from random guesses with the bonds half made, and by drawing the free molecules together, and followed each saddle down on both sides. Isomers of one complex are taken to interconvert freely.", "structures": "The lowest few forms of each molecule and the lowest path's saddles were relaxed in ωB97X-D3(BJ), in def2-TZVP with def2-SVP on C and H. So were that path's intermediates, and the reactants' complex and the deepest one where the potential binds them by over 34 kJ/mol, in one whole spin. That functional also gave the harmonic vibrations (by finite differences), the dipoles, the Mayer bond orders and the Hirshfeld charges, whose free atoms are spherical, spin-restricted Hartree–Fock ones.", "energies": "Single points on those structures in def2-TZVPD, with no counterpoise correction. ωB97M-V is the main method, and each molecule has the spin that is lowest in it. Open shells are unrestricted, and so is a singlet saddle, pair's complex or molecule with a partly filled d shell, where ωB97X-D3(BJ) finds that lower. Those states were tested for stability only in that functional, from which the others start. The d⁰ molecules of Cr, Ru and Os were tested too, unless a doubt says otherwise, but are taken as open shells only where all four functionals prefer that by 8 kJ/mol or more, since exact exchange favours it. Other singlet molecules are restricted and untested. r²SCAN has no exact exchange, and usually puts barriers too low. Spin–orbit coupling is left out, but for the levels of free O, OH and halogen atoms, which are from separate first-order PBE0 runs in our DFT code.", "thermal_terms": "Ideal gases at 1 bar, of rigid rotors with unscaled harmonic vibrations, each in one conformer. The entropy of modes under about 100 cm⁻¹ is damped by Grimme's formula. All the methods share these terms.", "rates": "Transition-state theory from the free reactants over each saddle, with Eckart's tunnelling. That is in series with their meeting, as hard spheres 5 Å across, and with the products' parting, by detailed balance with such a meeting (or for a single product, with its falling apart at kT/h). They're forward rates, in the limit of high pressure, with any complex in a steady state. An error of 10 kJ/mol changes one eightfold at 300 °C. The shared entropies' error can be tenfold too, and isn't in the spread."}, "known_errors": ["Against measurements on small molecules, ωB97M-V missed three of our five marks. Its reaction enthalpies are off by 7 kJ/mol on average (8%) in 27 cases with no transition metal, which passed, and by 20 (24%) in 14 with one, which missed. Its 16 rates of abstraction are off threefold on average, which passed. Its 12 other rates are off twentyfold, and their changes between like cases by 106%, which missed. The worst are its only two of transition metals: Ti(NMe2)4 with NH3 is ten million times too slow, for no known reason, and Fe(CO)4 with H2, which changes spin, 20,000 times too fast. Its 20 activation energies are off by 7 kJ/mol (42%), which missed. In that order CCSD(T), which lacks that Ti case, is off by 6%, 16%, elevenfold, eightfold and 21%. Four more cases have no calculated rate. Nearly all the rates are of silanes and germanes, and none is of Mo, W, Ru, Rh or Ir, nor of an exchange between centres, a silylation, an addition to an oxo or a transfer of O.", "In 47 random cases with a rate, most of them small, a separate search from other random starts gave one over ten times higher in 1 (2%), by 300,000 times, and over ten times lower in 2.", "DFT refines only the potential's lowest saddle for a stage, unless that fails. "], "molecules": {"Pt(CH3)3Cp": {"spin": "singlet", "reacting_bonds": ["Pt–C 2.05 Å, order 0.94"], "charges_e": ["Pt +0.49"], "dipole_D": 1.34, "symmetry_number": 1}, "GeH4": {"spin": "singlet", "reacting_bonds": ["Ge–H 1.53 Å, order 0.96"], "charges_e": ["Ge +0.24"], "dipole_D": 0.0, "symmetry_number": 12}, "PtH(CH3)2Cp": {"spin": "singlet", "reacting_bonds": ["Pt–H 1.54 Å, order 0.86"], "charges_e": ["Pt +0.42"], "dipole_D": 1.45, "symmetry_number": 1}, "GeH3CH3": {"spin": "singlet", "reacting_bonds": ["Ge–C 1.95 Å, order 1.06"], "charges_e": ["Ge +0.28"], "dipole_D": 0.73, "symmetry_number": 3}}, "reaction_enthalpy_at_298_K_kJ_mol": {"ωB97M-V": -42.5, "PW6B95-D3(BJ)": -40.0, "PBE0-D3(BJ)": -42.7, "r²SCAN-D4": -39.6, "range": "3.1 kJ/mol, 8% of their mean size", "signs": "agree"}, "of_which_zero_point_kJ_mol": 4.1, "reaction_entropy_at_298_K_J_mol_K": 16.1, "ωB97M-V_reaction_free_energy_at_1_bar_kJ_mol": {"100 °C": -48.9, "200 °C": -51.0, "300 °C": -53.2, "400 °C": -55.4}, "paths": [{"whole_spin": "singlet", "tries": 160, "path": "The lowest found. A lower one may exist.", "stages": [{"imaginary_mode_cm-1": "77i", "enthalpy_over_the_free_reactants_at_298_K_kJ_mol": {"ωB97M-V": 158.6, "PW6B95-D3(BJ)": 148.8, "PBE0-D3(BJ)": 134.0, "r²SCAN-D4": 123.3, "range": "35.3 kJ/mol, 25% of their mean size", "signs": "agree"}, "of_which_zero_point_kJ_mol": 6.3, "entropy_at_298_K_J_mol_K": -169.8, "parting": ["Pt–C 2.17 Å, order 0.75", "Ge–H 1.85 Å, order 0.33"], "forming": ["Pt–H 1.61 Å, order 0.53", "Ge–C 2.79 Å, order 0.15"], "other_bonds_between_the_two": ["Pt–Ge 2.49 Å, order 0.57"], "charge_on_the_first_reactants_atoms_e": -0.07, "structure_Å": "Pt 0.00 0.00 0.00; C 0.06 -0.98 -1.88; H 1.04 -0.91 -2.37; H -0.20 -2.04 -1.80; H -0.68 -0.52 -2.57; C -0.11 1.79 -1.03; H -1.19 1.98 -1.09; H 0.31 1.70 -2.03; H 0.39 2.58 -0.46; C -0.09 1.21 1.80; H -0.94 1.90 1.67; H -0.26 0.63 2.72; H 0.80 1.84 1.96; C -1.21 -1.87 0.75; H -0.72 -2.68 0.21; C -1.42 -1.83 2.13; H -0.92 -2.47 2.86; C -2.38 -0.81 2.43; H -2.69 -0.52 3.44; C -2.73 -0.19 1.25; H -3.40 0.66 1.16; C -2.00 -0.80 0.15; H -2.43 -0.86 -0.86; Ge 2.18 -0.28 1.16; H 1.50 0.42 -0.41; H 2.98 -1.36 0.41; H 1.75 -0.83 2.52; H 3.04 0.98 1.35"}]}], "rates": {"°C": [100, 200, 300, 400], "log10_rate_constant_cm3_per_molecule_and_s": {"ωB97M-V": [-37.5, -32.5, -29.3, -26.9], "PW6B95-D3(BJ)": [-36.1, -31.4, -28.4, -26.2], "PBE0-D3(BJ)": [-34.0, -29.8, -27.0, -25.0], "r²SCAN-D4": [-32.5, -28.6, -26.0, -24.2], "range": [5.0, 3.9, 3.3, 2.7]}, "ωB97M-V_log10_chance_per_collision": [-27.9, -23.0, -19.8, -17.5], "ωB97M-V_limited_at_300_°C_by": "a saddle", "ωB97M-V_tunnelling_factor_at_the_highest_saddle": [1.0, 1.0, 1.0, 1.0]}, "doubts": ["Some of these results are doubtful; see the notes after them."], "notes_on_the_results": {"doubts": ["On the potential the singlet saddle's descent towards the reactants stops in a strained form, about 157 kJ/mol over them. The way between the two wasn't sought, so the barrier may be higher.", "On the potential the singlet saddle's descent towards the products stops in a strained form, about 186 kJ/mol over them. The way between the two wasn't sought, so the barrier may be higher."]}, "run_times": ["search over shapes, conformers and spins, with the learned potential OrbMol-v2, 4 runs (5 to 23 atoms): 10 to 211 s each on 4 vCPUs (AMD EPYC, Intel Xeon).", "ωB97X-D3(BJ) relaxations and vibrations, and single points in four functionals, in PySCF, 2 runs (20 to 23 atoms): 1,260 to 1,538 s each on 8 vCPUs (AMD EPYC).", "ωB97X-D3(BJ) relaxations and vibrations, and single points in four functionals, in PySCF, 2 runs (5 to 8 atoms): 24 to 82 s each on 4 vCPUs (AMD EPYC, Intel Xeon).", "search for a reaction's path, with the learned potential OrbMol-v2, 2 runs (28 atoms): 894 to 1,853 s each on 16 vCPUs (AMD EPYC, Intel Xeon).", "ωB97X-D3(BJ) saddle search and vibrations, and single points in four functionals, in PySCF (28 atoms): 6,402 s on 8 vCPUs (AMD EPYC)."]}